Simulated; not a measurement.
{"series": "added HF (3/4 for each (1×1) cell), on bare (001) faces of the class: oxide", "what_changes": "the material, and with it the slab's cell and thickness", "about": "These values are gathered from the members' own records, and the series may have further members that aren't given here. A pair of members is compared in the methods that have both. The methods disagree on it if two put it in opposite orders, each by more than any stated margin, and it's otherwise too close to tell if one is within that margin. Signs are counted likewise. A percentage is null where the mean size is within the margin. Agreement between methods doesn't show that they're right.", "quantities": [{"quantity": "the mean energy of HF(g) → HF(surface, split or whole), in eV", "methods_and_checks": ["r²SCAN+rVV10, on the lowest structures that a search on learned potentials and DFT's relaxations found. A mean or a change counts from the starting surface. RPBE, rev-vdW-DF2 and HSE06 are single points on the r²SCAN+rVV10 structures and lattice, and of those only rev-vdW-DF2 has dispersion. The cell keeps the untreated lattice, so a modified layer can be strained. Energies have no zero-point, thermal or spin–orbit terms, and none is a barrier. These values haven't been checked against measurements. The starting surface is a rearranged form, which a search with nothing added found below the surface as it was first made."], "members": [{"member": "a rearranged form of bare monoclinic HfO₂(001), at 2.8 per nm²", "note": "Back bonds broken in the cell: 1. Added atoms that lie beneath a neighbour, other than H on N, O or a halogen: 0. Still whole: 0 of the 3 HF. New bonds among the surface's own atoms: 1 Hf–O.", "r²SCAN+rVV10": -2.56, "RPBE": -1.69, "rev-vdW-DF2": -2.26, "HSE06": -2.2}, {"member": "a rearranged form of bare monoclinic ZrO₂(001), at 2.8 per nm²", "note": "Back bonds broken in the cell: 1. Added atoms that lie beneath a neighbour, other than H on N, O or a halogen: 0. Still whole: 0 of the 3 HF. New bonds among the surface's own atoms: 1 Zr–O. A structure with no broken back bond, and no added atom beneath a neighbour, is within 0.01 eV for each added atom, which is too near to rank.", "r²SCAN+rVV10": -2.47, "RPBE": -1.61, "rev-vdW-DF2": -2.18, "HSE06": -2.09}], "agreement": {"margin": 0.03, "all methods": {"on_each_member's_sign": {"agree": 2, "disagree": 0}, "on_each_pair's_order": {"agree": 1, "disagree": 0}}, "RPBE against r²SCAN+rVV10": {"on_each_member's_sign": {"agree": 2, "disagree": 0}, "on_each_pair's_order": {"agree": 1, "disagree": 0}, "mean_difference": 0.865, "mean_absolute_difference_as_percent_of_the_mean_size": 34.4, "mean_absolute_difference_in_changes_between_members_as_percent_of_their_mean_size": 11.1}, "rev-vdW-DF2 against r²SCAN+rVV10": {"on_each_member's_sign": {"agree": 2, "disagree": 0}, "on_each_pair's_order": {"agree": 1, "disagree": 0}, "mean_difference": 0.295, "mean_absolute_difference_as_percent_of_the_mean_size": 11.7, "mean_absolute_difference_in_changes_between_members_as_percent_of_their_mean_size": 11.1}, "HSE06 against r²SCAN+rVV10": {"on_each_member's_sign": {"agree": 2, "disagree": 0}, "on_each_pair's_order": {"agree": 1, "disagree": 0}, "mean_difference": 0.37, "mean_absolute_difference_as_percent_of_the_mean_size": 14.7, "mean_absolute_difference_in_changes_between_members_as_percent_of_their_mean_size": 22.2}}}, {"quantity": "the rise of the vacuum level over the slab's inside, in eV", "methods_and_checks": ["r²SCAN+rVV10, on the lowest structures that a search on learned potentials and DFT's relaxations found. A mean or a change counts from the starting surface. RPBE, rev-vdW-DF2 and HSE06 are single points on the r²SCAN+rVV10 structures and lattice, and of those only rev-vdW-DF2 has dispersion. The cell keeps the untreated lattice, so a modified layer can be strained. Energies have no zero-point, thermal or spin–orbit terms, and none is a barrier. These values haven't been checked against measurements. The starting surface is a rearranged form, which a search with nothing added found below the surface as it was first made. A rebuilt layer's shift of levels depends on the structure that its search ended in, which all the methods share. In 76 such layers a second search moved it by a mean 22% (0.24 eV) in r²SCAN+rVV10, and by up to 2 eV, with a change of sign. It moved 78 plain overlayers' shifts by a mean 4%, and seven of those by 0.05 to 0.5 eV."], "members": [{"member": "a rearranged form of bare monoclinic HfO₂(001), at 2.8 per nm²", "r²SCAN+rVV10": -0.59, "RPBE": -0.56, "rev-vdW-DF2": -0.58, "HSE06": -0.61}, {"member": "a rearranged form of bare monoclinic ZrO₂(001), at 2.8 per nm²", "r²SCAN+rVV10": -0.37, "RPBE": -0.34, "rev-vdW-DF2": -0.36, "HSE06": -0.39}], "agreement": {"margin": 0.03, "all methods": {"on_each_member's_sign": {"agree": 2, "disagree": 0}, "on_each_pair's_order": {"agree": 1, "disagree": 0}}, "RPBE against r²SCAN+rVV10": {"on_each_member's_sign": {"agree": 2, "disagree": 0}, "on_each_pair's_order": {"agree": 1, "disagree": 0}, "mean_difference": 0.03, "mean_absolute_difference_as_percent_of_the_mean_size": 6.2, "mean_absolute_difference_in_changes_between_members_as_percent_of_their_mean_size": 0.0}, "rev-vdW-DF2 against r²SCAN+rVV10": {"on_each_member's_sign": {"agree": 2, "disagree": 0}, "on_each_pair's_order": {"agree": 1, "disagree": 0}, "mean_difference": 0.01, "mean_absolute_difference_as_percent_of_the_mean_size": 2.1, "mean_absolute_difference_in_changes_between_members_as_percent_of_their_mean_size": 0.0}, "HSE06 against r²SCAN+rVV10": {"on_each_member's_sign": {"agree": 2, "disagree": 0}, "on_each_pair's_order": {"agree": 1, "disagree": 0}, "mean_difference": -0.02, "mean_absolute_difference_as_percent_of_the_mean_size": 4.2, "mean_absolute_difference_in_changes_between_members_as_percent_of_their_mean_size": 0.0}}}]}